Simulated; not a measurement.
{"material": "P6₃/mmc C(0001) on Fm-3m RbBr(100)", "family": "metals on semiconductors and insulators", "design": {"substrate": "RbBr", "film": "C P6_3/mmc", "fit": 1}, "method": "One abrupt interface between two stoichiometric slabs in vacuum, at 0 K, with the film strained to the substrate. Indices are on the axes of each space group's standard setting. Each crystal was relaxed beforehand in r²SCAN+rVV10 in VASP. The learned potential PET-MAD ranked its faces and endings, and with D3 chose the arrangement, and but for magnetic metals and some other magnets set the film's thinning and inner displacements and each slab's far face, which DFT holds as they are. r²SCAN+rVV10 in our DFT code (PAW, 480 eV, dipole correction) relaxed up to 6 Å on each side of the interface, and the same atoms of each slab alone, for up to three pairs of endings. The values are those of the pair with the highest work of separation less the cost of its two cuts, which is the potential's less what the bare slabs gain in DFT. Band edges are those of the unstrained bulk crystals in HSE06, plus any spin–orbit shift from r²SCAN in VASP, lined up by the atoms' potentials in each slab's middle, and followed to the interface along any field there.", "check_against_measurements": {"summary": "The barriers were compared with published measurements on 249 pairs, whatever face was measured and with a pair's two barriers related by its measured gap, and were 0.45 eV off for electrons and 0.53 for holes (root mean square), with the largest misses on wide gaps. Their differences between two substrates under one metal beat predicting none, though for electrons only narrowly without the gaps of over 5 eV, but those between two metals on one substrate didn't: they were 0.44 eV off against 0.38, though 70% of those measured at 0.2 eV or more had the right sign. The works were compared with those of 62 pairs, mostly from liquid drops on ceramics or glass and then raised by 28% (the median by which the solid metals' calculated surface energies exceed their liquids' measured surface tensions), and were 0.76 J/m² too high on average, most of all on nitrides, SiC and diamond, and their differences were worse than predicting none (1.04 against 0.54 J/m²). The dipole is unchecked. Where two metals' barriers were calculated to differ by 0.65 eV or more, the measured difference was typically a third of that, so a ranking of metals is the calculation's, and may not hold in real contacts. The 25 electron barriers that were calculated at 0.6 eV or less, with 1.5 eV or more for holes, were 0.5 eV too low on average. About a fifth of the library was added after this comparison: most of its magnets, ordered alloys and semimetals, every crystal of over 24 atoms, and those with Pr, Nd or a noble gas. Eleven electron barriers with those metals, seven of them Cr's, were then 0.77 eV off, or 0.43 without Cr on BN, which was 2.2 eV too low. Three more were stopped unfinished.", "properties": {"electron barrier": {"bar": "missed, with an error in a change of substrate of 0.63 eV, against a bar of 0.40 and 1.31 for predicting no change", "least_change_taken_as_resolved": "0.65 eV"}, "hole barrier": {"bar": "missed, with an error in a change of substrate of 0.80 eV, against a bar of 0.40 and 1.71 for predicting no change", "least_change_taken_as_resolved": "0.8 eV"}}, "failed": {"a barrier's change between two metals on one substrate": "an error of 0.44 eV, against a bar of 0.40 and 0.38 for predicting no change", "work of separation": "an error in a change of 1.04 J/m², against a bar of 0.45 and 0.54 for predicting no change"}}, "known_limit": "Against measurements of liquid metals on crystals with a gap, this method's works of separation did worse than predicting no change. They are those of ideal, clean faces, and can be many times the measured ones, above all on diamond, SiC and nitrides. Our DFT code often warns that a k-mesh, which is shifted off Γ, lacks the crystal's symmetry. For 107 bulk crystals with that warning, the HSE06 gaps were within 0.1 eV of VASP's. Its effect on the slabs is untested.", "warnings": ["Nothing tests how far the two crystals would react in time, or whether this interface could be grown. Other faces, endings or oxygen contents can give very different values."], "caution": "Some of these results are doubtful; see the notes after them.", "substrate": {"formula": "RbBr", "space_group": "Fm-3m", "lattice_lengths_A": [6.857, 6.857, 6.857], "face": "(100)", "cells_in_the_ending": 1, "outer_planes_before_relaxing": "RbBr, RbBr at 3.4 Å", "on_the_relaxed_bare_face": "each element's outermost atom lies at a depth of 0.0 Å for Br and 0.0 Å for Rb", "hse06_gap_eV": 5.36, "r2scan_rvv10_gap_without_spin_orbit_coupling_eV": 4.85, "spin_orbit_coupling_included": true, "bare_ionisation_energy_eV": 6.39, "bare_electron_affinity_eV": 1.03}, "film": {"formula": "C", "space_group": "P6_3/mmc", "lattice_lengths_A": [2.456, 2.456, 6.64], "face": "(0001)", "cells_in_the_ending": 1, "outer_planes_before_relaxing": "C₂, C₂ at 3.3 Å", "note": "The lattice lengths are the unstrained crystal's, and the bare levels the strained film's.", "bare_work_function_eV": 4.23}, "fit": "18 cells of C(0001) on 4 of RbBr(100), with [11-20] along [011], in 94.0 Å² and 192 atoms; the film is strained by +3.5% and −3.4% in the plane and +0.1% along its normal", "values": {"electron_barrier_eV": 3.3, "hole_barrier_eV": 2.06, "work_of_separation_J_per_m2": 0.24, "shortest_distance_across_A": 3.56, "interface_dipole_eV": -0.1}, "standard_errors": {"electron_barrier_eV": 0.07, "hole_barrier_eV": 0.07, "interface_dipole_eV": 0.07}, "definitions": {"electron_barrier_eV": "The substrate's conduction edge less the Fermi level.", "hole_barrier_eV": "The Fermi level less the substrate's valence edge.", "work_of_separation_J_per_m2": "The energy to part the interface into two relaxed slabs, with the film still strained.", "shortest_distance_across_A": "The shortest distance between an atom of the substrate and one of the film.", "interface_dipole_eV": "How far joining raises the film's levels against the substrate's, from where a common vacuum level puts them.", "standard_errors": "Rough allowances for tied endings, a field in a slab, charge in r²SCAN's bands or a semimetal's gap on the k-mesh. They aren't statistical, and leave out the method's own error."}, "search": ["the learned potential PET-MAD, with D3's dispersion, relaxed 32 placings, and has a work of separation of 0.12 J/m² for this one", "RbBr ends, before relaxing and in one cell of its face, in RbBr, RbBr at 3.4 Å", "C ends, before relaxing and in one cell of its face, in C₂, C₂ at 3.3 Å"], "other_endings": [], "bonding": "shortest distance across 3.56 Å (C–Rb, the film's atom first); contacts within 1.17 times their covalent radii and 0.7 Å of both atoms' shortest: none", "structure": {"cell_A": [[4.848, 0.0, 0.0], [0.0, 19.393, 0.0], [0.0, 0.0, 44.8]], "symbols": "Rb Br Rb Br Rb Br Rb Br Rb Br Rb Br Rb Br Rb Br Rb Br Rb Br Rb Br Rb Br Rb Br Rb Br Rb Br Rb Br Rb Br Rb Br Rb Br Rb Br Rb Br Rb Br Rb Br Rb Br C C C C C C C C C C C C C C C C C C C C C C C C C C C C C C C C C C C C C C C C C C C C C C C C C C C C C C C C C C C C C C C C C C C C C C C C C C C C C C C C C C C C C C C C C C C C C C C C C C C C C C C C C C C C C C C C C C C C C C C C C C C C C C C C C C C C C C C C C C C C C C C C", "substrate_atoms": 48, "positions_from_the_learned_potential_A": [[2.42, 2.42, 6.72], [4.85, 19.39, 6.72], [0.01, 0.01, 10.13], [2.42, 2.42, 10.14], [2.42, 2.42, 13.57], [0.0, 0.0, 13.57], [0.0, 0.0, 17.0], [2.42, 2.42, 17.0], [2.43, 2.42, 20.47], [0.0, 0.0, 20.42], [0.01, 19.39, 23.86], [2.42, 2.42, 23.86], [2.42, 7.27, 6.72], [4.85, 4.85, 6.72], [0.01, 4.86, 10.13], [2.42, 7.27, 10.14], [2.42, 7.27, 13.57], [-0.0, 4.85, 13.57], [-0.0, 4.85, 17.0], [2.42, 7.27, 17.0], [2.43, 7.28, 20.47], [0.0, 4.85, 20.42], [0.01, 4.85, 23.86], [2.43, 7.28, 23.86], [2.42, 12.12, 6.72], [4.85, 9.7, 6.72], [0.01, 9.71, 10.13], [2.42, 12.12, 10.14], [2.42, 12.12, 13.57], [-0.0, 9.7, 13.57], [-0.0, 9.7, 17.0], [2.42, 12.12, 17.0], [2.43, 12.12, 20.46], [0.0, 9.7, 20.43], [0.01, 9.71, 23.87], [2.43, 12.13, 23.84], [2.42, 16.97, 6.72], [4.85, 14.54, 6.72], [0.01, 14.55, 10.13], [2.42, 16.97, 10.14], [2.42, 16.97, 13.57], [-0.0, 14.54, 13.57], [-0.0, 14.54, 17.0], [2.42, 16.97, 17.0], [2.43, 16.97, 20.46], [0.0, 14.55, 20.42], [0.01, 14.55, 23.86], [2.43, 16.97, 23.84], [4.14, 2.89, 38.08], [4.25, 4.32, 38.08], [4.01, 2.97, 34.53], [2.84, 3.7, 34.53], [4.12, 2.9, 31.05], [4.23, 4.33, 31.05], [4.01, 2.92, 27.63], [2.83, 3.65, 27.63], [0.64, 5.04, 38.08], [0.74, 6.47, 38.08], [0.51, 5.13, 34.53], [4.18, 5.85, 34.53], [0.62, 5.05, 31.05], [0.73, 6.48, 31.05], [0.51, 5.08, 27.63], [4.18, 5.81, 27.64], [1.72, 2.89, 38.08], [1.82, 4.32, 38.08], [1.59, 2.97, 34.53], [0.41, 3.7, 34.53], [1.7, 2.89, 31.05], [1.8, 4.32, 31.05], [1.59, 2.92, 27.63], [0.41, 3.65, 27.63], [3.07, 5.04, 38.08], [3.17, 6.47, 38.08], [2.94, 5.13, 34.53], [1.76, 5.85, 34.53], [3.05, 5.05, 31.05], [3.15, 6.48, 31.05], [2.93, 5.08, 27.64], [1.75, 5.8, 27.63], [4.41, 7.2, 38.08], [4.51, 8.63, 38.08], [4.28, 7.28, 34.53], [3.11, 8.01, 34.53], [4.39, 7.2, 31.06], [4.5, 8.64, 31.05], [4.28, 7.24, 27.64], [3.1, 7.96, 27.63], [0.91, 9.35, 38.08], [1.01, 10.78, 38.08], [0.78, 9.44, 34.53], [4.45, 10.16, 34.53], [0.9, 9.36, 31.05], [0.99, 10.79, 31.06], [0.77, 9.39, 27.63], [4.44, 10.12, 27.63], [1.99, 7.2, 38.08], [2.09, 8.63, 38.08], [1.86, 7.28, 34.53], [0.68, 8.01, 34.53], [1.97, 7.21, 31.05], [2.07, 8.63, 31.06], [1.85, 7.23, 27.63], [0.67, 7.96, 27.63], [3.34, 9.35, 38.08], [3.44, 10.78, 38.08], [3.21, 9.44, 34.53], [2.03, 10.16, 34.53], [3.32, 9.36, 31.05], [3.42, 10.79, 31.05], [3.19, 9.39, 27.63], [2.01, 10.12, 27.62], [4.68, 11.51, 38.08], [4.78, 12.94, 38.08], [4.55, 11.59, 34.53], [3.37, 12.32, 34.53], [4.66, 11.52, 31.05], [4.77, 12.94, 31.05], [4.54, 11.55, 27.63], [3.36, 12.27, 27.62], [1.18, 13.66, 38.08], [1.28, 15.09, 38.08], [1.05, 13.75, 34.53], [4.72, 14.47, 34.53], [1.16, 13.67, 31.05], [1.26, 15.1, 31.05], [1.04, 13.7, 27.62], [4.71, 14.42, 27.63], [2.26, 11.51, 38.08], [2.36, 12.94, 38.08], [2.13, 11.59, 34.53], [0.95, 12.32, 34.53], [2.24, 11.51, 31.06], [2.34, 12.94, 31.06], [2.11, 11.55, 27.63], [0.93, 12.27, 27.62], [3.61, 13.66, 38.08], [3.71, 15.09, 38.08], [3.48, 13.75, 34.53], [2.3, 14.47, 34.53], [3.59, 13.67, 31.06], [3.69, 15.1, 31.05], [3.46, 13.7, 27.61], [2.28, 14.43, 27.61], [0.1, 15.82, 38.08], [0.21, 17.25, 38.08], [4.82, 15.9, 34.53], [3.64, 16.63, 34.53], [0.09, 15.82, 31.04], [0.19, 17.26, 31.05], [4.82, 15.85, 27.62], [3.63, 16.58, 27.63], [1.45, 17.97, 38.08], [1.55, 0.01, 38.08], [1.32, 18.06, 34.53], [0.14, 18.78, 34.53], [1.43, 17.98, 31.05], [1.53, 0.02, 31.05], [1.31, 18.01, 27.62], [0.13, 18.74, 27.63], [2.53, 15.82, 38.08], [2.63, 17.25, 38.08], [2.4, 15.9, 34.53], [1.22, 16.63, 34.53], [2.51, 15.82, 31.05], [2.61, 17.25, 31.06], [2.39, 15.86, 27.62], [1.21, 16.58, 27.62], [3.87, 17.97, 38.08], [3.98, 0.01, 38.08], [3.75, 18.06, 34.53], [2.57, 18.78, 34.53], [3.85, 17.98, 31.05], [3.96, 0.01, 31.05], [3.73, 18.01, 27.63], [2.56, 18.73, 27.63], [0.37, 0.73, 38.08], [0.47, 2.16, 38.08], [0.24, 0.82, 34.53], [3.91, 1.54, 34.53], [0.35, 0.74, 31.05], [0.45, 2.17, 31.05], [0.24, 0.78, 27.63], [3.91, 1.49, 27.63], [2.8, 0.73, 38.08], [2.9, 2.16, 38.08], [2.67, 0.82, 34.53], [1.49, 1.54, 34.53], [2.78, 0.74, 31.05], [2.88, 2.18, 31.05], [2.66, 0.77, 27.63], [1.49, 1.5, 27.63]], "relaxed_positions_A": [[2.42, 2.42, 6.72], [4.85, 19.39, 6.72], [0.01, 0.01, 10.13], [2.42, 2.42, 10.14], [2.42, 2.42, 13.57], [0.0, 0.0, 13.57], [0.0, 0.0, 17.0], [2.42, 2.42, 17.0], [2.42, 2.42, 20.48], [-0.0, -0.01, 20.49], [-0.01, 19.38, 23.94], [2.41, 2.41, 23.92], [2.42, 7.27, 6.72], [4.85, 4.85, 6.72], [0.01, 4.86, 10.13], [2.42, 7.27, 10.14], [2.42, 7.27, 13.57], [0.0, 4.85, 13.57], [0.0, 4.85, 17.0], [2.42, 7.27, 17.0], [2.42, 7.27, 20.48], [-0.0, 4.84, 20.49], [-0.02, 4.83, 23.94], [2.41, 7.26, 23.92], [2.42, 12.12, 6.72], [4.85, 9.7, 6.72], [0.01, 9.71, 10.13], [2.42, 12.12, 10.14], [2.42, 12.12, 13.57], [0.0, 9.7, 13.57], [0.0, 9.7, 17.0], [2.42, 12.12, 17.0], [2.42, 12.12, 20.48], [-0.0, 9.69, 20.49], [-0.01, 9.68, 23.93], [2.42, 12.11, 23.92], [2.42, 16.97, 6.72], [4.85, 14.54, 6.72], [0.01, 14.55, 10.13], [2.42, 16.97, 10.14], [2.42, 16.97, 13.57], [0.0, 14.54, 13.57], [0.0, 14.54, 17.0], [2.42, 16.97, 17.0], [2.42, 16.96, 20.48], [-0.0, 14.54, 20.49], [-0.01, 14.54, 23.93], [2.42, 16.96, 23.92], [4.14, 2.86, 37.8], [4.25, 4.29, 37.8], [4.01, 2.95, 34.24], [2.84, 3.67, 34.24], [4.09, 2.89, 30.88], [4.19, 4.32, 30.88], [4.03, 2.94, 27.49], [2.84, 3.66, 27.5], [0.64, 5.02, 37.8], [0.74, 6.45, 37.8], [0.51, 5.1, 34.24], [4.18, 5.83, 34.24], [0.58, 5.04, 30.88], [0.69, 6.47, 30.88], [0.53, 5.09, 27.49], [4.19, 5.81, 27.49], [1.72, 2.86, 37.8], [1.82, 4.29, 37.8], [1.59, 2.95, 34.24], [0.41, 3.67, 34.24], [1.66, 2.88, 30.88], [1.76, 4.32, 30.88], [1.6, 2.93, 27.49], [0.42, 3.66, 27.49], [3.07, 5.02, 37.8], [3.17, 6.45, 37.8], [2.94, 5.1, 34.24], [1.76, 5.83, 34.24], [3.01, 5.04, 30.88], [3.12, 6.47, 30.88], [2.95, 5.09, 27.49], [1.77, 5.82, 27.49], [4.41, 7.17, 37.8], [4.52, 8.6, 37.8], [4.28, 7.26, 34.24], [3.11, 7.98, 34.24], [4.36, 7.2, 30.88], [4.46, 8.63, 30.88], [4.3, 7.24, 27.49], [3.12, 7.97, 27.5], [0.91, 9.33, 37.8], [1.01, 10.76, 37.8], [0.78, 9.41, 34.24], [4.45, 10.14, 34.24], [0.86, 9.35, 30.88], [0.95, 10.78, 30.88], [0.81, 9.4, 27.49], [4.47, 10.12, 27.49], [1.99, 7.17, 37.8], [2.09, 8.6, 37.8], [1.86, 7.26, 34.24], [0.68, 7.98, 34.24], [1.94, 7.2, 30.89], [2.04, 8.63, 30.88], [1.88, 7.25, 27.5], [0.7, 7.97, 27.49], [3.34, 9.33, 37.8], [3.44, 10.76, 37.8], [3.21, 9.41, 34.24], [2.03, 10.14, 34.24], [3.28, 9.35, 30.88], [3.38, 10.78, 30.88], [3.22, 9.4, 27.5], [2.05, 10.12, 27.5], [4.68, 11.48, 37.8], [4.78, 12.91, 37.8], [4.55, 11.57, 34.24], [3.37, 12.29, 34.24], [4.62, 11.51, 30.88], [4.72, 12.94, 30.88], [4.57, 11.55, 27.49], [3.39, 12.28, 27.5], [1.18, 13.64, 37.8], [1.28, 15.07, 37.8], [1.05, 13.72, 34.24], [4.72, 14.45, 34.24], [1.12, 13.66, 30.88], [1.23, 15.09, 30.88], [1.07, 13.71, 27.49], [4.73, 14.43, 27.49], [2.26, 11.48, 37.8], [2.36, 12.91, 37.8], [2.13, 11.57, 34.24], [0.95, 12.29, 34.24], [2.2, 11.51, 30.88], [2.3, 12.94, 30.88], [2.15, 11.55, 27.51], [0.97, 12.28, 27.5], [3.61, 13.64, 37.8], [3.71, 15.07, 37.8], [3.48, 13.72, 34.24], [2.3, 14.45, 34.24], [3.55, 13.66, 30.88], [3.65, 15.09, 30.88], [3.49, 13.71, 27.5], [2.31, 14.43, 27.5], [0.1, 15.79, 37.8], [0.21, 17.22, 37.8], [4.82, 15.88, 34.24], [3.64, 16.6, 34.24], [0.05, 15.81, 30.88], [0.15, 17.25, 30.88], [4.83, 15.87, 27.49], [3.65, 16.59, 27.49], [1.45, 17.95, 37.8], [1.55, -0.02, 37.8], [1.32, 18.03, 34.24], [0.14, 18.76, 34.24], [1.39, 17.97, 30.88], [1.5, 0.01, 30.88], [1.33, 18.02, 27.49], [0.15, 18.74, 27.49], [2.53, 15.79, 37.8], [2.63, 17.22, 37.8], [2.4, 15.88, 34.24], [1.22, 16.6, 34.24], [2.47, 15.81, 30.88], [2.57, 17.25, 30.88], [2.41, 15.86, 27.5], [1.23, 16.59, 27.5], [3.87, 17.95, 37.8], [3.98, -0.02, 37.8], [3.75, 18.03, 34.24], [2.57, 18.76, 34.24], [3.82, 17.97, 30.88], [3.92, 0.01, 30.88], [3.76, 18.02, 27.49], [2.58, 18.74, 27.49], [0.37, 0.71, 37.8], [0.47, 2.14, 37.8], [0.24, 0.79, 34.24], [3.91, 1.52, 34.24], [0.32, 0.73, 30.88], [0.42, 2.16, 30.88], [0.26, 0.78, 27.49], [3.92, 1.51, 27.48], [2.8, 0.71, 37.8], [2.9, 2.14, 37.8], [2.67, 0.79, 34.24], [1.49, 1.52, 34.24], [2.75, 0.73, 30.88], [2.84, 2.16, 30.88], [2.68, 0.78, 27.49], [1.5, 1.5, 27.49]], "largest_force_eV_per_A": 0.186}, "notes_on_the_results": {"warnings": ["C has few states at its Fermi level, which its faces, strain or doping can therefore move, and it's calculated without spin–orbit coupling. On this k-mesh its slab shows a gap of 0.14 eV, within which that level is unsure, and the standard errors allow half of it."]}, "run_times": ["structure search with the learned potential PET-MAD and D3 (192 atoms): 771 s on 16 vCPUs (AMD EPYC).", "r²SCAN+rVV10 potentials and edges of a bulk crystal in our DFT code (2 atoms): 4 s on 16 vCPUs (AMD EPYC).", "HSE06 band edges of a bulk crystal in our DFT code (2 atoms): 5 s on 16 vCPUs (AMD EPYC).", "r²SCAN+rVV10 relaxation of a slab in our DFT code, 3 runs (48 to 192 atoms): 26 to 1,016 s each on 16 vCPUs (AMD EPYC).", "r²SCAN+rVV10 single point of a slab in our DFT code (192 atoms): 348 s on 60 vCPUs (AMD EPYC).", "r²SCAN+rVV10 single point of a slab in our DFT code, 2 runs (48 to 144 atoms): 118 to 170 s each on 16 vCPUs (AMD EPYC)."]}